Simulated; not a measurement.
{"formula": "V2Ni3Ru3", "space_group": "Pmmm", "property": "Bader charges", "method": {"name": "r²SCAN, with Bader's analysis of the density", "program": "our DFT code", "known_error": "In our tests on over 100 crystals, our DFT code's and VASP's mean charges of an element differed by 0.01 e in the median, and by about 0.3 e at most, in perchlorates, where our DFT code's match a calculation with all the electrons."}, "notes": ["Sites are numbered by element in the order of the structure's list, and are given only where an element's atoms differ by 0.05 e or more.", "A Bader charge is not an oxidation state: in a salt it's usually smaller, and in an alloy it also counts how the atoms share the space.", "Our own script averages the atoms' charges, and gives any maximum of the density on a bond between two like atoms of a non-metal or metalloid to those atoms.", "Electrons between the atoms, as in an electride, count as an atom's unless the density has a maximum there."], "caution": "The crystal's structure or ground state is in some doubt; see the notes after the results.", "structure": {"cell": {"a": 3.672, "b": 3.768, "c": 7.037}, "sites": [["V", "2q", 0, 0, 0.2472], ["Ni", "1e", 0, 0.5, 0], ["Ni", "2t", 0.5, 0.5, 0.2442], ["Ru", "1b", 0.5, 0, 0], ["Ru", "1d", 0.5, 0, 0.5], ["Ru", "1g", 0, 0.5, 0.5]], "relaxed_in": "r²SCAN", "starting_structure": "a guess, made by putting other elements into a known structure and scaling its cell"}, "values": {"mean_charges_e": {"V": 1.18, "Ni": -0.29, "Ru": -0.5}, "charges_of_unlike_sites_e": {"Ru1": -0.58, "Ru2": -0.46, "Ru3": -0.44}, "mean_basin_volumes_Å3": {"V": 9.0, "Ni": 11.4, "Ru": 15.1}}, "ground_state": {"method": "r²SCAN", "program": "our DFT code", "energy_above_hull_meV_per_atom": 23, "magnetic_order": "antiferromagnetic", "kind_of_order_is_decided_in_this_method": false}, "notes_on_the_results": {"notes": ["The remaining notes are on the crystal's structure and ground state.", "The magnetic order is undecided, since the lowest states are too close to rank with confidence. DFT often gives a metal weak moments that the real one lacks, so this one's may not be real."]}, "run_times": {"this_property": ["Our DFT code, r²SCAN single point with Bader charges (16 atoms, 462 k-points, spin-polarised): 63 s on 16 vCPUs (AMD EPYC)."]}}